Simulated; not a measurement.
{"property": "segregation of a dopant, solute or vacancy to a planar fault", "host": "AlN", "host_structure": "wurtzite", "fault": "I2 stacking fault on (0 0 0 1)", "guest": "interstitial H, at a charge of +1", "series": ["Interstitials at the I2 stacking fault on (0 0 0 1) in wurtzite AlN"], "definition": "A segregation energy is that of the cell with the guest at a site, less that with it at the reference, 11.1 Å from the fault's middle. A negative one means that the fault binds the guest. The cell has a uniform background of opposite charge, and no free carriers. The record is for this charge alone, which needn't be the stable one. The fault is polar: in r²SCAN an electron's potential energy steps by −0.576 eV across it, as the height rises towards the cation face. So a positive guest lies 0.576 eV higher anywhere above the fault, until free carriers screen the step. Its energies are shifted to count from the crystal on the other side, with the repeated cell's own field taken out. Every method takes r²SCAN's step, so they agree more than they otherwise would.", "method": "r²SCAN, with plane waves and PAW, in a fixed periodic cell of 240 sites, in which the faults lie 25 Å apart and the guest 10.8 Å from its images. The learned potential PET-MAD, which knows no charge, relaxed 33 starts, in the empty spheres and bonds near the fault and far from it. r²SCAN relaxed every atom from 26 starts, among them the potential's lowest forms, shaken and without symmetry. The plane waves faded out smoothly about a cutoff of 510 eV, with Gaussian smearing of 0.01 eV, and energies are taken to zero width. The k-mesh was 2×2×1, shifted off Γ. The DFT code's search for lower electronic states ran on each final structure, and included magnetic ones. HSE06 and PBEsol repeated the main sites as single points on r²SCAN's structures, at 480 and 480 eV. The structures were scaled by 1.002 for PBEsol, which brings the pure host to that functional's own volume. There is no spin–orbit coupling, and no vibration or temperature. Neighbours are listed out to 2.30 Å, or to 1.22 times the nearest one's distance if that is more.", "known_errors": "No segregation energy has been checked against a measurement. Wider or longer cells moved ten guests' energies by 0.003 eV (3%) on average, and at most by 0.019. A search with about three times the starts, and harder shakes, changed one of 32 cases drawn at random by over 0.01 eV: an interstitial H, by 0.08. None of those guests had a lone pair.", "segregation_energy_on_the_lowest_site_found_in_the_fault's_own_layers_eV": {"r2SCAN": -0.002, "HSE06": -0.006, "PBEsol": -0.067}, "agreement": "A method is within 0.01 of zero, so the sign is unsure. They span 0.065, or 260% of their mean size.", "lowest_site_near_the_fault": {"height_ang": -3.59, "segregation_energy_eV": {"r2SCAN": -0.029, "HSE06": -0.031, "PBEsol": -0.019}}, "sites": [{"height_ang": 0.83, "segregation_energy_eV": {"r2SCAN": 0.208}, "r2SCAN": {"neighbours_ang": "1 N at 1.036, 3 Al at 2.011, 3 N at 2.239", "bader_charge_e": 0.38, "gap_on_a_mesh_that_misses_the_band_edges_eV": 4.45}}, {"height_ang": -0.86, "segregation_energy_eV": {"r2SCAN": 0.153}, "r2SCAN": {"neighbours_ang": "1 N at 1.038, 1 Al at 1.921, 2 Al at 2.064, 1 N at 2.093", "bader_charge_e": 0.38, "gap_on_a_mesh_that_misses_the_band_edges_eV": 4.5}}, {"height_ang": -1.08, "segregation_energy_eV": {"r2SCAN": -0.001}, "r2SCAN": {"neighbours_ang": "1 N at 1.010, 1 Al at 1.979", "bader_charge_e": 0.23, "gap_on_a_mesh_that_misses_the_band_edges_eV": 4.7}}, {"height_ang": -1.68, "segregation_energy_eV": {"r2SCAN": -0.002, "HSE06": -0.006, "PBEsol": -0.067}, "r2SCAN": {"neighbours_ang": "1 N at 1.036, 3 Al at 2.013, 3 N at 2.233", "bader_charge_e": 0.39, "gap_on_a_mesh_that_misses_the_band_edges_eV": 4.61}}, {"height_ang": 1.72, "segregation_energy_eV": {"r2SCAN": 0.454}, "r2SCAN": {"neighbours_ang": "1 N at 1.039, 1 Al at 1.945, 2 Al at 2.039, 1 N at 2.144", "bader_charge_e": 0.39, "gap_on_a_mesh_that_misses_the_band_edges_eV": 4.45}}, {"height_ang": -3.17, "segregation_energy_eV": {"r2SCAN": 0.099}, "r2SCAN": {"neighbours_ang": "1 N at 1.033, 2 Al at 1.978, 1 Al at 2.052, 2 N at 2.241", "bader_charge_e": 0.36, "gap_on_a_mesh_that_misses_the_band_edges_eV": 4.62}}, {"height_ang": 3.27, "segregation_energy_eV": {"r2SCAN": 0.744}, "r2SCAN": {"neighbours_ang": "1 N at 1.025, 3 Al at 1.990, 1 Al at 2.099, 3 N at 2.271", "bader_charge_e": 0.33, "gap_on_a_mesh_that_misses_the_band_edges_eV": 4.46}}, {"height_ang": -3.59, "segregation_energy_eV": {"r2SCAN": -0.029, "HSE06": -0.031, "PBEsol": -0.019}, "r2SCAN": {"neighbours_ang": "1 N at 1.009, 1 Al at 1.961", "bader_charge_e": 0.22, "gap_on_a_mesh_that_misses_the_band_edges_eV": 4.85}}, {"height_ang": -4.24, "segregation_energy_eV": {"r2SCAN": 0.247}, "r2SCAN": {"neighbours_ang": "1 N at 1.025, 3 Al at 1.991, 1 Al at 2.095, 3 N at 2.266", "bader_charge_e": 0.33, "gap_on_a_mesh_that_misses_the_band_edges_eV": 4.78}}, {"height_ang": 4.38, "segregation_energy_eV": {"r2SCAN": 0.673}, "r2SCAN": {"neighbours_ang": "1 N at 1.035, 2 Al at 1.969, 1 Al at 2.062, 2 N at 2.227", "bader_charge_e": 0.36, "gap_on_a_mesh_that_misses_the_band_edges_eV": 4.54}}, {"height_ang": -9.23, "segregation_energy_eV": {"r2SCAN": 0.24}, "r2SCAN": {"neighbours_ang": "1 N at 1.025, 3 Al at 1.991, 1 Al at 2.094, 3 N at 2.265", "bader_charge_e": 0.34, "gap_on_a_mesh_that_misses_the_band_edges_eV": 4.94}}, {"height_ang": -10.64, "segregation_energy_eV": {"r2SCAN": 0.077}, "r2SCAN": {"neighbours_ang": "1 N at 1.034, 2 Al at 1.974, 1 Al at 2.061, 2 N at 2.235", "bader_charge_e": 0.36, "gap_on_a_mesh_that_misses_the_band_edges_eV": 4.93}}, {"height_ang": 10.75, "segregation_energy_eV": {"r2SCAN": 0.815}, "r2SCAN": {"neighbours_ang": "1 N at 1.025, 3 Al at 1.991, 1 Al at 2.094, 3 N at 2.265", "bader_charge_e": 0.34, "gap_on_a_mesh_that_misses_the_band_edges_eV": 4.81}}, {"height_ang": -11.07, "role": "the reference", "stands_at_eV": 0.0, "r2SCAN": {"neighbours_ang": "1 N at 1.008, 1 Al at 1.955", "bader_charge_e": 0.22, "gap_on_a_mesh_that_misses_the_band_edges_eV": 4.86}}], "clean_fault_r2SCAN": {"energy_mJ_per_m2": 210, "expansion_along_the_normal_ang": 0.069, "volume_for_each_site_ang3": 10.44}, "perfect_crystal_r2SCAN": {"space_group": "P6_3mc (186)", "unstrained_cell_to_which_the_indices_refer": {"a_ang": 3.107, "b_ang": 3.107, "c_ang": 4.979, "alpha": 90.0, "beta": 90.0, "gamma": 120.0}, "bulk_modulus_at_fixed_shape_and_sites_GPa": 211, "unstrained_gap_eV": 4.91}, "structures_r2SCAN": {"about": "The atoms are those nearest the guest, in Å from it, with z along the fault's normal.", "cell_ang": [[9.321, -5.382, 0.0], [0.0, 10.763, 0.0], [-1.554, -0.897, 24.964]], "at_a_height_of_-1.68_ang": ["H 0.000 0.000 0.000", "N 0.000 0.000 -1.036", "Al 0.000 -1.935 -0.556", "Al -1.675 0.967 -0.556", "Al 1.675 0.967 -0.556", "N 0.000 -1.789 1.336", "N -1.550 0.895 1.336", "N 1.550 0.895 1.336", "Al -1.567 -0.904 1.977", "Al 1.567 -0.904 1.977", "Al 0.000 1.809 1.977", "Al 0.000 0.000 -3.083", "N -1.570 -2.707 -1.153", "N 1.570 -2.707 -1.153", "N 3.130 -0.006 -1.153", "N -1.560 2.714 -1.153", "N 1.560 2.714 -1.153", "N -3.130 -0.006 -1.153"], "at_the_reference": ["H 0.000 0.000 0.000", "N -0.001 -0.001 1.008", "Al -0.002 -0.002 -1.955", "Al -0.001 1.850 1.438", "Al 1.602 -0.927 1.438", "Al -1.605 -0.927 1.437", "N -0.002 1.826 -1.791", "N 1.581 -0.915 -1.791", "N -1.584 -0.915 -1.791", "N 1.544 2.687 0.769", "N 3.099 -0.007 0.769", "N -1.547 2.687 0.769", "N 1.554 -2.684 0.769", "N -3.102 -0.007 0.769", "N -1.557 -2.684 0.769", "Al 1.554 2.688 -1.125", "Al 3.105 0.000 -1.125", "Al -1.557 2.688 -1.125", "Al 1.550 -2.693 -1.125", "Al -1.553 -2.693 -1.125", "Al -3.108 0.000 -1.125"]}, "run_times": ["r²SCAN relaxation of the perfect crystal, in the DFT code (4 atoms): 10 s on 8 vCPUs (AMD EPYC).", "r²SCAN relaxation of a fault, with single points of it and of the perfect crystal, in the DFT code, 2 runs (20 to 40 atoms): 39 to 118 s each on 16 vCPUs (AMD EPYC).", "a search of a guest's sites and forms on the learned potential PET-MAD (240 atoms): 278 s on 16 vCPUs (AMD EPYC).", "r²SCAN runs of the wide cell without a guest, in the DFT code, 2 runs (240 atoms): 29 to 79 s each on 16 vCPUs (AMD EPYC, Intel Xeon).", "r²SCAN relaxation and single point of a guest at one site, in the DFT code, 26 runs (241 atoms): 183 to 647 s each on 16 vCPUs (AMD EPYC, Intel Xeon).", "HSE06 single points on r²SCAN's structures, in the DFT code (241 atoms): 1,445 s on 32 vCPUs (Intel Xeon).", "PBEsol search for the perfect crystal's volume, in the DFT code (4 atoms): 4 s on 8 vCPUs (AMD EPYC).", "PBEsol single points on r²SCAN's structures, in the DFT code, 3 runs (241 atoms): 93 to 307 s each on 16 vCPUs (AMD EPYC, Intel Xeon)."]}